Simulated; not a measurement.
{"reaction": "Nb((CH3)3CN)(N(CH3)2)3 + H → Nb((CH3)3CN)(CH3NCH2)(N(CH3)2)2 + H2", "what": "Abstraction in the gas: H takes H from C.", "abbreviations": {"(CH3)3CN": "tert-butylimido, bound by N"}, "about": "One reaction of two uncharged molecules in the gas. The first is a precursor for atomic layer or chemical vapour deposition, a fragment of one or the product of its earlier exchanges, and the other a co-reactant, etchant, by-product or radical that it may meet. Such reactions run where doses overlap, and are only analogues of those on a surface. The reaction was listed by rule, so the same pair may react faster in another way, and its molecules may never have been made. Each is taken as a monomer, though some, such as BH3 and many of Al's, dimerise. Formulas show which atoms are joined, and no multiple bonds.", "method": {"program": "PySCF 2.15.1, in Gaussian basis sets with density fitting. Elements beyond Kr have scalar-relativistic core potentials, and lighter ones no relativity.", "search": "The learned potential OrbMol-v2 searched each molecule's shapes, conformers and spins. It sought the path from random guesses with the bonds half made, and by drawing the free molecules together, and followed each saddle down on both sides. Isomers of one complex are taken to interconvert freely.", "structures": "The lowest few forms of each molecule and the lowest path's saddles were relaxed in ωB97X-D3(BJ), in def2-TZVP with def2-SVP on C and H. So were that path's intermediates, and the reactants' complex and the deepest one where the potential binds them by over 34 kJ/mol, in one whole spin. That functional also gave the harmonic vibrations (by finite differences), the dipoles, the Mayer bond orders and the Hirshfeld charges, whose free atoms are spherical, spin-restricted Hartree–Fock ones.", "energies": "Single points on those structures in def2-TZVPD, with no counterpoise correction. ωB97M-V is the main method, and each molecule has the spin that is lowest in it. Open shells are unrestricted, and so is a singlet saddle, pair's complex or molecule with a partly filled d shell, where ωB97X-D3(BJ) finds that lower. Those states were tested for stability only in that functional, from which the others start. The d⁰ molecules of Cr, Ru and Os were tested too, unless a doubt says otherwise, but are taken as open shells only where all four functionals prefer that by 8 kJ/mol or more, since exact exchange favours it. Other singlet molecules are restricted and untested. r²SCAN has no exact exchange, and usually puts barriers too low. Spin–orbit coupling is left out, but for the levels of free O, OH and halogen atoms, which are from separate first-order PBE0 runs in our DFT code.", "thermal_terms": "Ideal gases at 1 bar, of rigid rotors with unscaled harmonic vibrations, each in one conformer. The entropy of modes under about 100 cm⁻¹ is damped by Grimme's formula. All the methods share these terms.", "rates": "Transition-state theory from the free reactants over each saddle, with Eckart's tunnelling. That is in series with their meeting, as hard spheres 5 Å across, and with the products' parting, by detailed balance with such a meeting (or for a single product, with its falling apart at kT/h). They're forward rates, in the limit of high pressure, with any complex in a steady state. An error of 10 kJ/mol changes one eightfold at 300 °C. The shared entropies' error can be tenfold too, and isn't in the spread."}, "known_errors": ["Against measurements on small molecules, ωB97M-V missed three of our five marks. Its reaction enthalpies are off by 7 kJ/mol on average (8%) in 27 cases with no transition metal, which passed, and by 20 (24%) in 14 with one, which missed. Its 16 rates of abstraction are off threefold on average, which passed. Its 12 other rates are off twentyfold, and their changes between like cases by 106%, which missed. The worst are its only two of transition metals: Ti(NMe2)4 with NH3 is ten million times too slow, for no known reason, and Fe(CO)4 with H2, which changes spin, 20,000 times too fast. Its 20 activation energies are off by 7 kJ/mol (42%), which missed. In that order CCSD(T), which lacks that Ti case, is off by 6%, 16%, elevenfold, eightfold and 21%. Four more cases have no calculated rate. Nearly all the rates are of silanes and germanes, and none is of Mo, W, Ru, Rh or Ir, nor of an exchange between centres, a silylation, an addition to an oxo or a transfer of O.", "In 47 random cases with a rate, most of them small, a separate search from other random starts gave one over ten times higher in 1 (2%), by 300,000 times, and over ten times lower in 2.", "DFT refines only the potential's lowest saddle for a stage, unless that fails. "], "molecules": {"Nb((CH3)3CN)(N(CH3)2)3": {"spin": "singlet", "reacting_bonds": ["C–H 1.11 Å, order 0.95"], "charges_e": ["Nb +0.78", "C -0.07"], "dipole_D": 0.88, "symmetry_number": 3}, "H": {"spin": "doublet", "dipole_D": 0.0, "symmetry_number": 1}, "Nb((CH3)3CN)(CH3NCH2)(N(CH3)2)2": {"spin": "doublet", "charges_e": ["Nb +0.78"], "dipole_D": 0.66, "symmetry_number": 1}, "H2": {"spin": "singlet", "reacting_bonds": ["H–H 0.76 Å, order 1.00"], "dipole_D": 0.0, "symmetry_number": 2}}, "reaction_enthalpy_at_298_K_kJ_mol": {"ωB97M-V": -61.7, "PW6B95-D3(BJ)": -67.7, "PBE0-D3(BJ)": -58.6, "r²SCAN-D4": -76.3, "range": "17.7 kJ/mol, 27% of their mean size", "signs": "agree"}, "of_which_zero_point_kJ_mol": -12.0, "reaction_entropy_at_298_K_J_mol_K": 41.5, "ωB97M-V_reaction_free_energy_at_1_bar_kJ_mol": {"100 °C": -77.0, "200 °C": -81.0, "300 °C": -85.1, "400 °C": -89.3}, "paths": [{"whole_spin": "doublet", "tries": 224, "path": "The lowest found. A lower one may exist.", "stages": [{"saddle_between": "the reactants' complex and the products' complex, by descents on the potential, whose saddle is like this one", "imaginary_mode_cm-1": "1091i", "enthalpy_over_the_free_reactants_at_298_K_kJ_mol": {"ωB97M-V": 13.9, "PW6B95-D3(BJ)": 3.4, "PBE0-D3(BJ)": -2.2, "r²SCAN-D4": -19.3, "range": "33.2 kJ/mol, 342% of their mean size", "signs": "differ"}, "of_which_zero_point_kJ_mol": -6.3, "entropy_at_298_K_J_mol_K": -82.1, "parting": ["C–H 1.25 Å, order 0.63"], "forming": ["H–H 1.09 Å, order 0.32"], "charge_on_the_first_reactants_atoms_e": 0.07, "spin_on_them": 0.48, "structure_Å": "Nb 0.00 0.00 0.00; C 0.76 0.19 -3.90; H 1.25 0.52 -4.83; H -0.32 0.11 -4.10; H 1.14 -0.81 -3.64; C 1.02 1.18 -2.76; C 2.53 1.27 -2.48; H 2.93 0.29 -2.21; H 2.72 1.97 -1.65; H 3.07 1.64 -3.37; C 0.45 2.56 -3.11; H -0.63 2.50 -3.26; H 0.92 2.95 -4.03; H 0.65 3.27 -2.29; N 0.36 0.69 -1.57; C -1.70 -2.22 0.86; H -2.80 -2.12 0.94; H -1.26 -1.79 1.78; H -1.46 -3.30 0.87; N -1.17 -1.56 -0.32; C -1.70 -2.11 -1.55; H -1.27 -1.58 -2.41; H -1.46 -3.18 -1.65; H -2.80 -2.01 -1.60; C 2.18 -1.96 0.87; H 1.40 -2.70 0.66; H 2.96 -2.06 -0.11; H 2.81 -2.26 1.73; N 1.68 -0.64 0.95; C 2.69 0.34 1.33; H 2.24 1.35 1.38; H 3.12 0.11 2.32; H 3.52 0.37 0.60; C -1.12 1.18 2.46; H -0.64 1.91 3.14; H -0.74 0.19 2.75; H -2.21 1.20 2.66; N -0.81 1.47 1.07; C -1.23 2.79 0.67; H -2.32 2.93 0.80; H -0.72 3.57 1.27; H -0.98 2.96 -0.39; H 3.59 -2.08 -0.99"}], "lowest_complexes_found": [{"what": "the reactants' complex", "enthalpy_over_the_free_reactants_at_298_K_kJ_mol": {"ωB97M-V": -35.0, "PW6B95-D3(BJ)": -40.3, "PBE0-D3(BJ)": -36.9, "r²SCAN-D4": -56.0, "range": "21.0 kJ/mol, 50% of their mean size", "signs": "agree"}, "entropy_at_298_K_J_mol_K": -91.8, "parting": ["C–H 1.10 Å, order 0.94"], "forming": ["H–H 2.80 Å, order 0.00"], "other_bonds_between_the_two": ["Nb–H 1.87 Å, order 0.76", "N–H 2.05 Å, order 0.13"], "charge_on_the_first_reactants_atoms_e": 0.14, "spin_on_them": 0.85}]}], "rates": {"°C": [100, 200, 300, 400], "log10_rate_constant_cm3_per_molecule_and_s": {"ωB97M-V": [-12.4, -11.9, -11.6, -11.4], "PW6B95-D3(BJ)": [-11.0, -10.8, -10.7, -10.6], "PBE0-D3(BJ)": [-10.4, -10.4, -10.3, -10.3], "r²SCAN-D4": [-8.8, -8.8, -9.0, -9.1], "range": [3.6, 3.1, 2.6, 2.3]}, "ωB97M-V_log10_chance_per_collision": [-3.7, -3.3, -3.1, -2.9], "ωB97M-V_limited_at_300_°C_by": "a saddle", "ωB97M-V_tunnelling_factor_at_the_highest_saddle": [2.1, 1.6, 1.4, 1.3]}, "run_times": ["search over shapes, conformers and spins, with the learned potential OrbMol-v2, 2 runs (41 to 42 atoms): 233 to 345 s each on 16 vCPUs (AMD EPYC).", "ωB97X-D3(BJ) relaxations and vibrations, and single points in four functionals, in PySCF, 2 runs (41 to 42 atoms): 6,938 to 8,097 s each on 32 vCPUs (AMD EPYC).", "ωB97X-D3(BJ) relaxations and vibrations, and single points in four functionals, in PySCF, 2 runs (1 to 2 atoms): 3 to 8 s each on 4 vCPUs (AMD EPYC).", "search over shapes, conformers and spins, with the learned potential OrbMol-v2 (2 atoms): 12 s on 4 vCPUs (Intel Xeon).", "search for a reaction's path, with the learned potential OrbMol-v2 (43 atoms): 2,812 s on 16 vCPUs (AMD EPYC).", "ωB97X-D3(BJ) saddle search and vibrations, and single points in four functionals, in PySCF (43 atoms): 15,717 s on 32 vCPUs (Intel Xeon).", "ωB97X-D3(BJ) relaxation of a complex, its vibrations, and single points in four functionals, in PySCF (43 atoms): 10,248 s on 32 vCPUs (AMD EPYC).", "search for a reaction's path, with the learned potential OrbMol-v2 (43 atoms): 2,127 s on 32 vCPUs (AMD EPYC)."]}